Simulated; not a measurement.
{"material": "Pm-3m PrMg(110) on Fm-3m NaI(110)", "family": "metals on semiconductors and insulators", "design": {"substrate": "NaI", "film": "PrMg", "fit": 1}, "method": "One abrupt interface between two stoichiometric slabs in vacuum, at 0 K, with the film strained to the substrate. Indices are on the axes of each space group's standard setting. Each crystal was relaxed beforehand in r²SCAN+rVV10 in VASP. The learned potential PET-MAD ranked its faces and endings, and with D3 chose the arrangement, and but for magnetic metals and some other magnets set the film's thinning and inner displacements and each slab's far face, which DFT holds as they are. r²SCAN+rVV10 in our DFT code (PAW, 480 eV, dipole correction) relaxed up to 6 Å on each side of the interface, and the same atoms of each slab alone, for up to three pairs of endings. The values are those of the pair with the highest work of separation less the cost of its two cuts, which is the potential's less what the bare slabs gain in DFT. Band edges are those of the unstrained bulk crystals in HSE06, plus any spin–orbit shift from r²SCAN in VASP, lined up by the atoms' potentials in each slab's middle, and followed to the interface along any field there.", "check_against_measurements": {"summary": "The barriers were compared with published measurements on 249 pairs, whatever face was measured and with a pair's two barriers related by its measured gap, and were 0.45 eV off for electrons and 0.53 for holes (root mean square), with the largest misses on wide gaps. Their differences between two substrates under one metal beat predicting none, though for electrons only narrowly without the gaps of over 5 eV, but those between two metals on one substrate didn't: they were 0.44 eV off against 0.38, though 70% of those measured at 0.2 eV or more had the right sign. The works were compared with those of 62 pairs, mostly from liquid drops on ceramics or glass and then raised by 28% (the median by which the solid metals' calculated surface energies exceed their liquids' measured surface tensions), and were 0.76 J/m² too high on average, most of all on nitrides, SiC and diamond, and their differences were worse than predicting none (1.04 against 0.54 J/m²). The dipole is unchecked. Where two metals' barriers were calculated to differ by 0.65 eV or more, the measured difference was typically a third of that, so a ranking of metals is the calculation's, and may not hold in real contacts. The 25 electron barriers that were calculated at 0.6 eV or less, with 1.5 eV or more for holes, were 0.5 eV too low on average. About a fifth of the library was added after this comparison: most of its magnets, ordered alloys and semimetals, every crystal of over 24 atoms, and those with Pr, Nd or a noble gas. Eleven electron barriers with those metals, seven of them Cr's, were then 0.77 eV off, or 0.43 without Cr on BN, which was 2.2 eV too low. Three more were stopped unfinished.", "properties": {"electron barrier": {"bar": "missed, with an error in a change of substrate of 0.63 eV, against a bar of 0.40 and 1.31 for predicting no change", "least_change_taken_as_resolved": "0.65 eV"}, "hole barrier": {"bar": "missed, with an error in a change of substrate of 0.80 eV, against a bar of 0.40 and 1.71 for predicting no change", "least_change_taken_as_resolved": "0.8 eV"}}, "failed": {"a barrier's change between two metals on one substrate": "an error of 0.44 eV, against a bar of 0.40 and 0.38 for predicting no change", "work of separation": "an error in a change of 1.04 J/m², against a bar of 0.45 and 0.54 for predicting no change"}}, "known_limit": "Against measurements of liquid metals on crystals with a gap, this method's works of separation did worse than predicting no change. They are those of ideal, clean faces, and can be many times the measured ones, above all on diamond, SiC and nitrides. Our DFT code often warns that a k-mesh, which is shifted off Γ, lacks the crystal's symmetry. For 107 bulk crystals with that warning, the HSE06 gaps were within 0.1 eV of VASP's. Its effect on the slabs is untested.", "warnings": ["The 4f electrons of Pr are held in the core, as for a trivalent atom, by pslibrary's PAW files with an added f projector that was set by agreement with VASP.", "Nothing tests how far the two crystals would react in time, or whether this interface could be grown. Other faces, endings or oxygen contents can give very different values."], "substrate": {"formula": "NaI", "space_group": "Fm-3m", "lattice_lengths_A": [6.381, 6.381, 6.381], "face": "(110)", "cells_in_the_ending": 1, "outer_planes_before_relaxing": "NaI, NaI at 2.3 Å", "on_the_relaxed_bare_face": "each element's outermost atom lies at a depth of 0.0 Å for I and 0.3 Å for Na", "hse06_gap_eV": 4.47, "r2scan_rvv10_gap_without_spin_orbit_coupling_eV": 4.49, "spin_orbit_coupling_included": true, "bare_ionisation_energy_eV": 6.18, "bare_electron_affinity_eV": 1.71}, "film": {"formula": "PrMg", "space_group": "Pm-3m", "lattice_lengths_A": [3.909, 3.909, 3.909], "face": "(110)", "cells_in_the_ending": 1, "outer_planes_before_relaxing": "PrMg, PrMg at 2.8 Å", "on_the_relaxed_bare_face": "each element's outermost atom lies at a depth of 0.0 Å for Mg and 0.2 Å for Pr", "note": "The lattice lengths are the unstrained crystal's, and the bare levels the strained film's.", "bare_work_function_eV": 3.5}, "fit": "4 cells of PrMg(110) on 3 of NaI(110), with [001] along [1-1-2], in 86.4 Å² and 88 atoms; the film is strained by −0.1% and −0.1% in the plane and +0.1% along its normal", "values": {"electron_barrier_eV": 0.99, "hole_barrier_eV": 3.48, "work_of_separation_J_per_m2": 0.53, "shortest_distance_across_A": 3.33, "interface_dipole_eV": 0.8}, "standard_errors": {}, "definitions": {"electron_barrier_eV": "The substrate's conduction edge less the Fermi level.", "hole_barrier_eV": "The Fermi level less the substrate's valence edge.", "work_of_separation_J_per_m2": "The energy to part the interface into two relaxed slabs, with the film still strained.", "shortest_distance_across_A": "The shortest distance between an atom of the substrate and one of the film.", "interface_dipole_eV": "How far joining raises the film's levels against the substrate's, from where a common vacuum level puts them."}, "search": ["the learned potential PET-MAD, with D3's dispersion, relaxed 32 placings, and has a work of separation of 0.66 J/m² for this one", "NaI ends, before relaxing and in one cell of its face, in NaI, NaI at 2.3 Å", "PrMg ends, before relaxing and in one cell of its face, in PrMg, PrMg at 2.8 Å", "the potential has no spin, and was given La in place of Pr"], "other_endings": [], "bonding": "shortest distance across 3.33 Å (Pr–I, the film's atom first); contacts within 1.17 times their covalent radii and 0.7 Å of both atoms' shortest: Pr–I 6.9 per nm² at 3.33–3.65 Å, Mg–Na 4.6 per nm² at 3.44–3.56 Å, Pr–Na 6.9 per nm² at 3.58–4.06 Å", "structure": {"cell_A": [[4.512, 6.381, 0.0], [-9.024, 6.381, 0.0], [0.0, 0.0, 43.2]], "symbols": "Na I Na I Na I Na I Na I Na I Na I Na I Na I Na I Na I Na I Na I Na I Na I Na I Na I Na I Na I Na I Na I Na I Na I Na I Pr Mg Pr Mg Pr Mg Pr Mg Pr Mg Pr Mg Pr Mg Pr Mg Pr Mg Pr Mg Pr Mg Pr Mg Pr Mg Pr Mg Pr Mg Pr Mg Pr Mg Pr Mg Pr Mg Pr Mg", "substrate_atoms": 48, "positions_from_the_learned_potential_A": [[-2.26, 9.58, 6.94], [-2.25, 6.38, 6.68], [-4.51, 6.38, 8.87], [-4.51, 9.57, 9.0], [-2.26, 9.57, 11.22], [-2.26, 6.38, 11.22], [-4.51, 6.38, 13.48], [-4.51, 9.57, 13.48], [-2.26, 9.57, 15.73], [-2.26, 6.38, 15.73], [-4.49, 6.36, 17.85], [-4.51, 9.57, 17.98], [-2.3, 9.57, 20.09], [-2.28, 6.36, 20.32], [-4.71, 6.44, 22.31], [-4.49, 9.59, 22.54], [2.25, 3.2, 6.94], [-6.77, 6.38, 6.68], [-9.02, 6.38, 8.87], [-0.0, 3.19, 9.0], [2.26, 3.19, 11.22], [-6.77, 6.38, 11.22], [0.0, 0.0, 13.48], [-0.0, 3.19, 13.48], [2.26, 3.19, 15.73], [-6.77, 6.38, 15.73], [-0.02, 0.03, 17.85], [-0.02, 3.22, 18.05], [-6.71, 9.59, 20.08], [-6.77, 6.39, 20.09], [-8.84, 6.35, 22.3], [0.32, 3.22, 22.53], [-2.26, 3.2, 6.94], [2.26, 6.38, 6.68], [0.0, 6.38, 8.87], [-4.51, 3.19, 9.0], [-2.26, 3.19, 11.22], [2.26, 6.38, 11.22], [-0.0, 6.38, 13.48], [0.0, 9.57, 13.48], [-2.26, 3.19, 15.73], [2.26, 6.38, 15.73], [-0.0, 6.39, 17.89], [-4.49, 3.18, 18.05], [-2.25, 3.2, 20.22], [2.29, 6.42, 20.31], [0.01, 6.39, 22.41], [-0.28, 9.58, 22.53], [-4.6, 4.93, 36.52], [-1.21, 4.93, 36.5], [-2.35, 3.34, 33.77], [-3.47, 6.53, 33.8], [-4.61, 4.94, 30.97], [-1.22, 4.94, 30.97], [-2.33, 3.3, 28.15], [-3.39, 6.58, 28.01], [-4.28, 4.63, 25.46], [-0.98, 5.19, 25.57], [-0.09, 1.74, 36.52], [-5.72, 8.12, 36.5], [-6.86, 6.53, 33.77], [1.04, 3.34, 33.8], [-0.1, 1.75, 30.97], [-5.74, 8.13, 30.97], [-6.82, 6.52, 28.37], [1.11, 3.4, 28.08], [-0.15, 1.82, 25.45], [-5.72, 7.61, 25.57], [-2.34, 8.12, 36.52], [1.04, 8.12, 36.5], [-0.09, 6.53, 33.77], [-1.22, 9.72, 33.8], [-2.35, 8.13, 30.97], [1.03, 8.13, 30.97], [-0.06, 6.53, 28.27], [-1.25, 9.64, 28.07], [-2.44, 8.29, 25.05], [1.08, 7.63, 25.53], [2.17, 4.93, 36.52], [-3.47, 11.31, 36.5], [-4.6, 9.72, 33.77], [3.29, 6.53, 33.8], [2.16, 4.94, 30.97], [-3.48, 11.32, 30.97], [-4.57, 9.68, 28.1], [3.29, 6.4, 28.02], [2.49, 4.53, 25.07], [-3.21, 11.59, 25.59]], "relaxed_positions_A": [[-2.26, 9.58, 6.94], [-2.25, 6.38, 6.68], [-4.51, 6.38, 8.87], [-4.51, 9.57, 9.0], [-2.26, 9.57, 11.22], [-2.26, 6.38, 11.22], [-4.51, 6.38, 13.48], [-4.51, 9.57, 13.48], [-2.26, 9.57, 15.73], [-2.26, 6.38, 15.73], [-4.48, 6.37, 17.95], [-4.51, 9.58, 17.95], [-2.31, 9.58, 20.21], [-2.27, 6.37, 20.24], [-4.66, 6.46, 22.39], [-4.5, 9.6, 22.53], [2.25, 3.2, 6.94], [-6.77, 6.38, 6.68], [-9.02, 6.38, 8.87], [-0.0, 3.19, 9.0], [2.26, 3.19, 11.22], [-6.77, 6.38, 11.22], [0.0, 0.0, 13.48], [0.0, 3.19, 13.48], [2.26, 3.19, 15.73], [-6.77, 6.38, 15.73], [-0.03, 0.03, 17.95], [-0.01, 3.22, 18.02], [-6.7, 9.59, 20.21], [-6.76, 6.4, 20.11], [-8.86, 6.37, 22.4], [0.28, 3.24, 22.6], [-2.26, 3.2, 6.94], [2.26, 6.38, 6.68], [0.0, 6.38, 8.87], [-4.51, 3.19, 9.0], [-2.26, 3.19, 11.22], [2.26, 6.38, 11.22], [0.0, 6.38, 13.48], [0.0, 9.57, 13.48], [-2.26, 3.19, 15.73], [2.26, 6.38, 15.73], [0.0, 6.39, 18.01], [-4.49, 3.18, 18.02], [-2.25, 3.21, 20.41], [2.28, 6.43, 20.25], [-0.0, 6.4, 22.47], [-0.25, 9.57, 22.59], [-4.54, 4.86, 36.49], [-1.15, 4.86, 36.47], [-2.29, 3.27, 33.75], [-3.41, 6.46, 33.77], [-4.55, 4.87, 30.94], [-1.16, 4.87, 30.94], [-2.26, 3.24, 28.18], [-3.43, 6.5, 28.11], [-4.35, 4.74, 25.51], [-1.03, 5.12, 25.5], [-0.03, 1.67, 36.49], [-5.66, 8.05, 36.47], [-6.8, 6.46, 33.75], [1.1, 3.27, 33.77], [-0.04, 1.68, 30.94], [-5.68, 8.06, 30.94], [-6.87, 6.51, 28.36], [1.15, 3.4, 28.1], [-0.13, 1.73, 25.54], [-5.74, 7.67, 25.55], [-2.28, 8.05, 36.49], [1.1, 8.05, 36.47], [-0.03, 6.46, 33.75], [-1.16, 9.65, 33.77], [-2.29, 8.06, 30.94], [1.09, 8.06, 30.94], [-0.1, 6.51, 28.25], [-1.19, 9.67, 28.11], [-2.46, 8.21, 25.15], [1.07, 7.71, 25.48], [2.23, 4.86, 36.49], [-3.41, 11.24, 36.47], [-4.54, 9.65, 33.75], [3.35, 6.46, 33.77], [2.22, 4.87, 30.94], [-3.42, 11.25, 30.94], [-4.52, 9.63, 28.15], [3.25, 6.35, 28.09], [2.49, 4.63, 25.14], [-3.24, 11.54, 25.56]], "largest_force_eV_per_A": 0.074}, "run_times": ["structure search with the learned potential PET-MAD and D3 (88 atoms): 108 s on 16 vCPUs (AMD EPYC).", "r²SCAN+rVV10 potentials and edges of a bulk crystal in our DFT code (2 atoms): 7 s on 16 vCPUs (Intel Xeon).", "HSE06 band edges of a bulk crystal in our DFT code (2 atoms): 5 s on 16 vCPUs (AMD EPYC).", "r²SCAN+rVV10 relaxation of a slab in our DFT code, 3 runs (40 to 88 atoms): 16 to 297 s each on 16 vCPUs (AMD EPYC, Intel Xeon).", "r²SCAN+rVV10 single point of a slab in our DFT code, 3 runs (40 to 88 atoms): 29 to 243 s each on 16 vCPUs (AMD EPYC, Intel Xeon)."]}